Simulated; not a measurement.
{"material": "P-62m CaP(10-10) on Fm-3m K₂PtCl₆(110)", "family": "junctions of semiconductors and insulators", "design": {"substrate": "K2PtCl6", "film": "CaP", "fit": 1}, "method": "One abrupt interface between two stoichiometric slabs in vacuum, at 0 K, with the film strained to the substrate. Indices are on the axes of each space group's standard setting. Each crystal was relaxed beforehand in r²SCAN+rVV10 in VASP. The learned potential PET-MAD ranked its faces and endings, and with D3 chose the arrangement, and but for magnetic metals and some other magnets set the film's thinning and inner displacements and each slab's far face, which DFT holds as they are. r²SCAN+rVV10 in our DFT code (PAW, 480 eV, dipole correction) relaxed up to 6 Å on each side of the interface, and the same atoms of each slab alone, for up to three pairs of endings. The values are those of the pair with the highest work of separation less the cost of its two cuts, which is the potential's less what the bare slabs gain in DFT. Band edges are those of the unstrained bulk crystals in HSE06, plus any spin–orbit shift from r²SCAN in VASP, lined up by the atoms' potentials in each slab's middle, and followed to the interface along any field there.", "check_against_measurements": {"summary": "The valence offsets were compared with published measurements on 103 pairs, whatever face was measured, and the conduction offsets on 40, many of them derived from measured gaps. They were 0.91 and 0.93 eV off (root mean square). Half of the valence offsets were within 0.38 eV, but 19 missed by over 1 eV, and the worst by 3.9 eV. Sorted afterwards, those with a face that is said to be made neutral by a partly filled plane, or with a warning of a field, did no better than predicting no change, and those with a gap of over 6 eV were about 1.2 eV off. The work and the dipole are unchecked. About a fifth of the library was added after this comparison: most of its magnets, ordered alloys and semimetals, every crystal of over 24 atoms, and those with Pr, Nd or a noble gas.", "properties": {"valence offset": {"bar": "missed, with a mean error in a change of 0.92 eV, against a bar of 0.35 and 1.76 for predicting no change", "least_change_taken_as_resolved": "0.95 eV"}, "conduction offset": {"bar": "missed, with a mean error in a change of 0.70 eV, against a bar of 0.35 and 1.42 for predicting no change", "least_change_taken_as_resolved": "0.95 eV"}}}, "known_limit": "Our DFT code often warns that a k-mesh, which is shifted off Γ, lacks the crystal's symmetry. For 107 bulk crystals with that warning, the HSE06 gaps were within 0.1 eV of VASP's. Its effect on the slabs is untested.", "warnings": ["Nothing tests how far the two crystals would react in time, or whether this interface could be grown. Other faces, endings or oxygen contents can give very different values."], "caution": "Some of these results are doubtful; see the notes after them.", "substrate": {"formula": "K2PtCl6", "space_group": "Fm-3m", "lattice_lengths_A": [9.662, 9.662, 9.662], "face": "(110)", "cells_in_the_ending": 1, "outer_planes_before_relaxing": "Cl₂, K₂PtCl₂ at 1.6 Å (the cut goes through a plane of Cl₄, and leaves it partly filled, with Cl₂)", "on_the_relaxed_bare_face": "each element's outermost atom lies at a depth of 0.0 Å for Cl, 1.6 Å for Pt and 1.8 Å for K", "hse06_gap_eV": 2.92, "r2scan_rvv10_gap_without_spin_orbit_coupling_eV": 1.95, "spin_orbit_coupling_included": true, "bare_ionisation_energy_eV": 8.0, "bare_electron_affinity_eV": 5.08}, "film": {"formula": "CaP", "space_group": "P-62m", "lattice_lengths_A": [7.626, 7.626, 5.704], "face": "(10-10)", "cells_in_the_ending": 1, "outer_planes_before_relaxing": "CaP₂, Ca at 0.3 Å, Ca₂P₂ at 2.4 Å", "on_the_relaxed_bare_face": "each element's outermost atom lies at a depth of 0.0 Å for Ca and 0.1 Å for P", "note": "The lattice lengths are the unstrained crystal's, and the bare levels the strained film's.", "hse06_gap_eV": 1.03, "r2scan_rvv10_gap_without_spin_orbit_coupling_eV": 0.59, "spin_orbit_coupling_included": false, "bare_ionisation_energy_eV": 3.28, "bare_electron_affinity_eV": 2.25}, "fit": "3 cells of CaP(10-10) on 2 of K₂PtCl₆(110), with [1-213] along [001], in 132.0 Å² and 252 atoms; the film is strained by +3.5% and −2.2% in the plane and −0.5% along its normal", "values": {"valence_offset_eV": 2.64, "conduction_offset_eV": 0.74, "work_of_separation_J_per_m2": 1.47, "shortest_distance_across_A": 2.66, "interface_dipole_eV": -2.09, "alignment": "staggered (type II), with the lower conduction edge in K₂PtCl₆ and the higher valence edge in CaP"}, "standard_errors": {"valence_offset_eV": 0.2, "conduction_offset_eV": 0.2, "interface_dipole_eV": 0.2}, "definitions": {"valence_offset_eV": "The film's valence edge less the substrate's.", "conduction_offset_eV": "The film's conduction edge less the substrate's.", "work_of_separation_J_per_m2": "The energy to part the interface into two relaxed slabs, with the film still strained.", "shortest_distance_across_A": "The shortest distance between an atom of the substrate and one of the film.", "interface_dipole_eV": "How far joining raises the film's levels against the substrate's, from where a common vacuum level puts them.", "standard_errors": "Rough allowances for tied endings, a field in a slab, charge in r²SCAN's bands or a semimetal's gap on the k-mesh. They aren't statistical, and leave out the method's own error."}, "search": ["the learned potential PET-MAD, with D3's dispersion, relaxed 32 placings, and has a work of separation of 1.63 J/m² for this one", "K₂PtCl₆ ends, before relaxing and in one cell of its face, in Cl₂, K₂PtCl₂ at 1.6 Å (the cut goes through a plane of Cl₄, and leaves it partly filled, with Cl₂)", "CaP ends, before relaxing and in one cell of its face, in CaP₂, Ca at 0.3 Å, Ca₂P₂ at 2.4 Å"], "other_endings": [], "bonding": "shortest distance across 2.66 Å (Ca–Cl, the film's atom first); contacts within 1.17 times their covalent radii and 0.7 Å of both atoms' shortest: Ca–Cl 12.1 per nm² at 2.66–3.10 Å, Ca–Pt 0.8 per nm² at 3.00 Å", "structure": {"cell_A": [[0.0, 9.662, 0.0], [-13.664, 0.0, 0.0], [0.0, 0.0, 60.48]], "symbols": "Cl Cl K K Pt Cl Cl Cl Cl Cl Cl K K Pt Cl Cl Cl Cl Cl Cl K K Pt Cl Cl Cl Cl Cl Cl K K Pt Cl Cl Cl Cl Cl Cl K K Pt Cl Cl Cl Cl Cl Cl K K Pt Cl Cl Cl Cl Cl Cl K K Pt Cl Cl Cl Cl Cl Cl K K Pt Cl Cl Cl Cl Cl Cl K K Pt Cl Cl Cl Cl Cl Cl K K Pt Cl Cl Cl Cl Cl Cl K K Pt Cl Cl Cl Cl Cl Cl K K Pt Cl Cl Cl Cl Ca P P Ca Ca Ca P P Ca P P Ca Ca P P Ca Ca Ca P P Ca P P Ca Ca P P Ca Ca Ca P P Ca P P Ca Ca P P Ca Ca Ca P P Ca P P Ca Ca P P Ca Ca Ca P P Ca P P Ca Ca P P Ca Ca Ca P P Ca P P Ca Ca P P Ca Ca Ca P P Ca P P Ca Ca P P Ca Ca Ca P P Ca P P Ca Ca P P Ca Ca Ca P P Ca P P Ca Ca P P Ca Ca Ca P P Ca P P Ca Ca P P Ca Ca Ca P P Ca P P Ca Ca P P Ca Ca Ca P P Ca P P Ca", "substrate_atoms": 108, "positions_from_the_learned_potential_A": [[-5.1, 4.82, 6.96], [-1.75, 4.83, 6.95], [-13.66, 7.04, 8.73], [-6.83, 2.62, 8.73], [-3.42, 4.83, 8.56], [-3.41, 2.5, 8.58], [-3.42, 7.17, 8.57], [-1.79, 4.84, 10.24], [-5.04, 4.83, 10.25], [-1.63, 9.66, 10.29], [-5.2, 0.0, 10.28], [-3.42, 2.42, 11.98], [-3.42, 7.24, 11.98], [-6.83, 0.0, 11.95], [-13.66, 7.34, 11.98], [-0.0, 2.33, 11.98], [-5.19, 9.66, 13.61], [-1.65, 9.66, 13.61], [-5.06, 4.83, 13.73], [-1.77, 4.83, 13.73], [-6.83, 7.25, 15.38], [-0.0, 2.42, 15.38], [-3.42, 4.83, 15.38], [-3.42, 2.5, 15.38], [-3.42, 7.16, 15.38], [-1.77, 4.83, 17.02], [-5.06, 4.83, 17.02], [-1.65, 9.66, 17.15], [-5.19, 9.66, 17.15], [-3.42, 2.42, 18.79], [-3.42, 7.25, 18.79], [-6.83, 0.0, 18.79], [-6.83, 7.33, 18.79], [-6.83, 2.33, 18.79], [-5.19, 0.0, 20.44], [-1.65, 0.0, 20.44], [-5.06, 4.83, 20.56], [-1.77, 4.83, 20.56], [-6.85, 7.15, 21.91], [-6.94, 2.48, 21.96], [-3.42, 4.72, 22.2], [-3.4, 2.39, 22.03], [-3.49, 7.06, 22.33], [-1.72, 4.64, 23.85], [-5.11, 4.57, 23.87], [-1.92, 9.18, 24.56], [-5.63, 0.3, 25.24], [-3.27, 2.26, 25.02], [-3.42, 6.7, 25.46], [-6.86, 1.77, 26.54], [-6.12, 6.41, 26.9], [-10.59, 6.11, 27.78], [-4.92, 2.59, 27.61], [-3.23, 9.03, 28.4], [-11.93, 4.82, 6.96], [-8.58, 4.83, 6.95], [-6.83, 7.04, 8.73], [-0.0, 2.62, 8.73], [-10.25, 4.83, 8.56], [-10.24, 2.5, 8.58], [-10.25, 7.17, 8.57], [-8.62, 4.84, 10.24], [-11.87, 4.83, 10.25], [-8.47, 9.66, 10.29], [-12.03, 0.0, 10.28], [-10.25, 2.42, 11.98], [-10.25, 7.24, 11.98], [-13.66, 0.0, 11.95], [-6.83, 7.34, 11.98], [-6.83, 2.33, 11.98], [-12.02, 9.66, 13.61], [-8.48, 9.66, 13.61], [-11.89, 4.83, 13.73], [-8.6, 4.83, 13.73], [0.0, 7.25, 15.38], [-6.83, 2.42, 15.38], [-10.25, 4.83, 15.38], [-10.25, 2.5, 15.38], [-10.25, 7.16, 15.38], [-8.6, 4.83, 17.02], [-11.89, 4.83, 17.02], [-8.48, 9.66, 17.15], [-12.02, 9.66, 17.15], [-10.25, 2.42, 18.79], [-10.25, 7.25, 18.79], [0.0, 0.0, 18.79], [0.0, 7.33, 18.79], [0.0, 2.33, 18.79], [-12.02, 0.0, 20.44], [-8.48, 0.0, 20.44], [-11.89, 4.83, 20.56], [-8.6, 4.83, 20.56], [-13.63, 7.49, 22.16], [-13.53, 2.32, 21.98], [-10.24, 4.96, 22.23], [-10.25, 2.63, 22.42], [-10.21, 7.28, 22.04], [-8.61, 5.09, 23.93], [-11.95, 5.14, 23.86], [-8.76, 0.82, 25.67], [-12.14, 0.15, 24.02], [-11.26, 2.6, 25.5], [-10.36, 7.65, 25.06], [-0.58, 9.17, 26.44], [-0.51, 6.84, 26.53], [-0.69, 1.85, 26.6], [-12.93, 9.2, 28.35], [-8.11, 3.36, 27.73], [-3.72, 8.19, 53.53], [-3.85, 1.27, 53.48], [-1.1, 8.98, 53.49], [-3.3, 3.96, 53.32], [-1.06, 7.13, 51.32], [-6.35, 4.47, 51.38], [-5.67, 7.4, 51.47], [-3.82, 6.09, 51.46], [-3.18, 4.12, 49.33], [-8.34, 4.5, 49.2], [-5.67, 2.6, 49.2], [-3.92, 7.91, 49.06], [-6.2, 4.69, 47.14], [-6.06, 7.72, 47.0], [-3.39, 5.82, 47.0], [-0.9, 7.36, 46.86], [-3.31, 3.92, 44.81], [-4.05, 7.72, 44.81], [-3.38, 0.97, 44.81], [-1.52, 9.34, 44.81], [-0.9, 7.36, 42.76], [-6.06, 7.72, 42.63], [-3.39, 5.82, 42.62], [-6.19, 4.69, 42.48], [-3.92, 7.91, 40.57], [-3.78, 1.28, 40.43], [-1.11, 9.04, 40.43], [-3.17, 4.14, 40.29], [-1.03, 7.14, 38.24], [-6.33, 4.5, 38.24], [-5.66, 7.41, 38.24], [-3.8, 6.12, 38.24], [-3.17, 4.14, 36.19], [-8.34, 4.5, 36.05], [-5.67, 2.6, 36.05], [-3.92, 7.91, 35.91], [-6.16, 4.69, 34.01], [-6.05, 7.76, 33.88], [-3.39, 5.83, 33.87], [-0.92, 7.35, 33.71], [-3.38, 3.78, 31.81], [-3.95, 7.78, 31.58], [-7.93, 4.16, 31.68], [-6.1, 2.95, 31.66], [-1.03, 7.29, 29.22], [-6.3, 7.47, 30.13], [-3.28, 5.59, 29.66], [-6.03, 4.68, 29.11], [-8.27, 1.75, 53.53], [-8.41, 4.49, 53.48], [-5.65, 2.54, 53.49], [-7.85, 7.18, 53.32], [-5.61, 0.69, 51.32], [-10.91, 7.69, 51.38], [-10.22, 0.96, 51.47], [-8.37, 9.31, 51.46], [-7.74, 7.34, 49.33], [-12.89, 7.72, 49.2], [-10.22, 5.82, 49.2], [-8.47, 1.47, 49.06], [-10.75, 7.91, 47.14], [-10.62, 1.28, 47.0], [-7.95, 9.04, 47.0], [-5.45, 0.92, 46.86], [-7.86, 7.14, 44.81], [-8.61, 1.28, 44.81], [-7.94, 4.19, 44.81], [-6.08, 2.9, 44.81], [-5.45, 0.92, 42.76], [-10.62, 1.28, 42.63], [-7.95, 9.04, 42.62], [-10.75, 7.91, 42.48], [-8.47, 1.47, 40.57], [-8.34, 4.5, 40.43], [-5.67, 2.6, 40.43], [-7.73, 7.36, 40.29], [-5.59, 0.7, 38.24], [-10.88, 7.72, 38.24], [-10.21, 0.97, 38.24], [-8.35, 9.34, 38.24], [-7.73, 7.36, 36.19], [-12.89, 7.72, 36.05], [-10.22, 5.82, 36.05], [-8.47, 1.47, 35.91], [-10.81, 7.92, 34.02], [-10.62, 1.26, 33.87], [-7.91, 9.07, 33.91], [-5.4, 0.93, 33.65], [-8.09, 6.95, 32.04], [-8.47, 1.29, 31.67], [-12.57, 7.39, 31.63], [-10.75, 6.09, 31.74], [-5.87, 8.94, 27.79], [-10.67, 1.45, 29.85], [-7.89, 8.79, 29.85], [-10.67, 8.1, 29.51], [-12.83, 4.97, 53.53], [-12.96, 7.71, 53.48], [-10.2, 5.76, 53.49], [-12.41, 0.74, 53.32], [-10.17, 3.91, 51.32], [-1.8, 1.25, 51.38], [-1.11, 4.18, 51.47], [-12.93, 2.87, 51.46], [-12.29, 0.9, 49.33], [-3.78, 1.28, 49.2], [-1.11, 9.04, 49.2], [-13.03, 4.69, 49.06], [-1.64, 1.47, 47.14], [-1.51, 4.5, 47.0], [-12.5, 2.6, 47.0], [-10.01, 4.14, 46.86], [-12.42, 0.7, 44.81], [-13.16, 4.5, 44.81], [-12.49, 7.41, 44.81], [-10.63, 6.12, 44.81], [-10.01, 4.14, 42.76], [-1.51, 4.5, 42.63], [-12.5, 2.6, 42.62], [-1.64, 1.47, 42.48], [-13.03, 4.69, 40.57], [-12.89, 7.72, 40.43], [-10.22, 5.82, 40.43], [-12.28, 0.92, 40.29], [-10.14, 3.92, 38.24], [-1.77, 1.28, 38.24], [-1.1, 4.19, 38.24], [-12.91, 2.9, 38.24], [-12.28, 0.92, 36.19], [-3.78, 1.28, 36.05], [-1.11, 9.04, 36.05], [-13.03, 4.69, 35.91], [-1.62, 1.47, 34.03], [-1.52, 4.51, 33.91], [-12.48, 2.59, 33.89], [-10.02, 4.09, 33.71], [-12.52, 0.63, 31.81], [-13.21, 4.54, 31.74], [-3.26, 0.95, 31.72], [-1.49, 9.3, 31.66], [-10.0, 4.22, 29.58], [-1.53, 4.39, 29.65], [-12.4, 2.64, 29.78], [-1.55, 1.44, 29.22]], "relaxed_positions_A": [[-5.1, 4.82, 6.96], [-1.75, 4.83, 6.95], [-13.66, 7.04, 8.73], [-6.83, 2.62, 8.73], [-3.42, 4.83, 8.56], [-3.41, 2.5, 8.58], [-3.42, 7.17, 8.57], [-1.79, 4.84, 10.24], [-5.04, 4.83, 10.25], [-1.63, 9.66, 10.29], [-5.2, 0.0, 10.28], [-3.42, 2.42, 11.98], [-3.42, 7.24, 11.98], [-6.83, 0.0, 11.95], [-13.66, 7.34, 11.98], [-0.0, 2.33, 11.98], [-5.19, 9.66, 13.61], [-1.65, 9.66, 13.61], [-5.06, 4.83, 13.73], [-1.77, 4.83, 13.73], [-6.83, 7.25, 15.38], [0.0, 2.42, 15.38], [-3.42, 4.83, 15.38], [-3.42, 2.5, 15.38], [-3.42, 7.16, 15.38], [-1.77, 4.83, 17.02], [-5.06, 4.83, 17.02], [-1.65, 9.66, 17.15], [-5.19, 9.66, 17.15], [-3.42, 2.42, 18.79], [-3.42, 7.25, 18.79], [-6.83, 0.0, 18.79], [-6.83, 7.33, 18.79], [-6.83, 2.33, 18.79], [-5.19, 0.0, 20.44], [-1.65, 0.0, 20.44], [-5.06, 4.83, 20.56], [-1.77, 4.83, 20.56], [-6.82, 7.09, 21.95], [-6.94, 2.53, 22.03], [-3.41, 4.72, 22.23], [-3.39, 2.39, 22.05], [-3.47, 7.06, 22.34], [-1.69, 4.63, 23.88], [-5.09, 4.58, 23.89], [-1.85, 9.19, 24.49], [-5.66, 0.31, 25.19], [-3.26, 2.24, 25.07], [-3.38, 6.71, 25.5], [-6.91, 1.79, 26.46], [-6.11, 6.47, 26.86], [-10.57, 6.05, 27.76], [-5.0, 2.52, 27.62], [-3.12, 9.05, 28.3], [-11.93, 4.82, 6.96], [-8.58, 4.83, 6.95], [-6.83, 7.04, 8.73], [-0.0, 2.62, 8.73], [-10.25, 4.83, 8.56], [-10.24, 2.5, 8.58], [-10.25, 7.17, 8.57], [-8.62, 4.84, 10.24], [-11.87, 4.83, 10.25], [-8.47, 9.66, 10.29], [-12.03, 0.0, 10.28], [-10.25, 2.42, 11.98], [-10.25, 7.24, 11.98], [-13.66, 0.0, 11.95], [-6.83, 7.34, 11.98], [-6.83, 2.33, 11.98], [-12.02, 9.66, 13.61], [-8.48, 9.66, 13.61], [-11.89, 4.83, 13.73], [-8.6, 4.83, 13.73], [0.0, 7.25, 15.38], [-6.83, 2.42, 15.38], [-10.25, 4.83, 15.38], [-10.25, 2.5, 15.38], [-10.25, 7.16, 15.38], [-8.6, 4.83, 17.02], [-11.89, 4.83, 17.02], [-8.48, 9.66, 17.15], [-12.02, 9.66, 17.15], [-10.25, 2.42, 18.79], [-10.25, 7.25, 18.79], [0.0, 0.0, 18.79], [0.0, 7.33, 18.79], [0.0, 2.33, 18.79], [-12.02, 0.0, 20.44], [-8.48, 0.0, 20.44], [-11.89, 4.83, 20.56], [-8.6, 4.83, 20.56], [-13.64, 7.45, 22.23], [-13.55, 2.36, 22.05], [-10.25, 4.95, 22.24], [-10.28, 2.63, 22.41], [-10.21, 7.27, 22.06], [-8.6, 5.07, 23.93], [-11.97, 5.12, 23.89], [-8.77, 0.92, 25.47], [-12.08, 0.17, 24.0], [-11.28, 2.63, 25.6], [-10.36, 7.64, 25.1], [-0.52, 9.19, 26.38], [-0.47, 6.87, 26.5], [-0.66, 1.86, 26.57], [-12.94, 9.2, 28.33], [-8.13, 3.41, 27.6], [-3.73, 8.18, 53.53], [-3.86, 1.25, 53.48], [-1.1, 8.97, 53.49], [-3.3, 3.95, 53.32], [-1.07, 7.11, 51.32], [-6.36, 4.45, 51.39], [-5.67, 7.39, 51.47], [-3.83, 6.08, 51.47], [-3.19, 4.11, 49.33], [-8.35, 4.49, 49.2], [-5.68, 2.58, 49.2], [-3.92, 7.9, 49.06], [-6.2, 4.68, 47.14], [-6.07, 7.71, 47.0], [-3.4, 5.81, 47.0], [-0.9, 7.34, 46.87], [-3.32, 3.91, 44.81], [-4.06, 7.71, 44.81], [-3.39, 0.95, 44.81], [-1.53, 9.33, 44.81], [-0.91, 7.35, 42.76], [-6.07, 7.71, 42.63], [-3.4, 5.8, 42.62], [-6.2, 4.68, 42.49], [-3.93, 7.9, 40.57], [-3.79, 1.27, 40.43], [-1.12, 9.03, 40.43], [-3.18, 4.12, 40.29], [-1.04, 7.13, 38.24], [-6.34, 4.48, 38.24], [-5.67, 7.39, 38.24], [-3.81, 6.1, 38.24], [-3.18, 4.12, 36.19], [-8.35, 4.49, 36.05], [-5.68, 2.58, 36.05], [-3.92, 7.9, 35.91], [-6.18, 4.68, 33.99], [-6.07, 7.74, 33.9], [-3.38, 5.81, 33.85], [-0.92, 7.35, 33.7], [-3.4, 3.76, 31.77], [-3.97, 7.81, 31.61], [-7.93, 4.18, 31.67], [-6.11, 2.93, 31.64], [-1.04, 7.29, 29.29], [-6.26, 7.52, 30.04], [-3.34, 5.65, 29.7], [-6.08, 4.7, 29.13], [-8.28, 1.73, 53.53], [-8.41, 4.47, 53.48], [-5.66, 2.53, 53.49], [-7.86, 7.17, 53.32], [-5.62, 0.67, 51.32], [-10.92, 7.67, 51.39], [-10.23, 0.95, 51.47], [-8.38, 9.3, 51.47], [-7.74, 7.33, 49.33], [-12.9, 7.71, 49.2], [-10.23, 5.8, 49.2], [-8.48, 1.46, 49.06], [-10.76, 7.9, 47.14], [-10.62, 1.27, 47.0], [-7.95, 9.03, 47.0], [-5.46, 0.9, 46.87], [-7.87, 7.13, 44.81], [-8.61, 1.26, 44.81], [-7.94, 4.17, 44.81], [-6.08, 2.88, 44.81], [-5.46, 0.9, 42.76], [-10.62, 1.27, 42.63], [-7.95, 9.03, 42.62], [-10.76, 7.9, 42.49], [-8.48, 1.46, 40.57], [-8.35, 4.49, 40.43], [-5.68, 2.58, 40.43], [-7.74, 7.34, 40.29], [-5.6, 0.69, 38.24], [-10.89, 7.71, 38.24], [-10.22, 0.95, 38.24], [-8.36, 9.33, 38.24], [-7.74, 7.35, 36.19], [-12.9, 7.71, 36.05], [-10.23, 5.8, 36.05], [-8.48, 1.46, 35.91], [-10.79, 7.91, 34.02], [-10.63, 1.26, 33.86], [-7.92, 9.05, 33.92], [-5.42, 0.92, 33.65], [-8.05, 6.99, 31.95], [-8.46, 1.3, 31.66], [-12.54, 7.37, 31.65], [-10.72, 6.1, 31.73], [-5.76, 9.02, 27.79], [-10.64, 1.38, 29.81], [-7.9, 8.82, 29.75], [-10.68, 8.04, 29.51], [-12.84, 4.95, 53.53], [-12.97, 7.69, 53.48], [-10.21, 5.75, 53.49], [-12.41, 0.73, 53.32], [-10.17, 3.89, 51.32], [-1.81, 1.23, 51.39], [-1.12, 4.17, 51.47], [-12.94, 2.86, 51.47], [-12.3, 0.89, 49.33], [-3.79, 1.27, 49.2], [-1.12, 9.03, 49.2], [-13.03, 4.68, 49.06], [-1.65, 1.46, 47.14], [-1.51, 4.49, 47.0], [-12.51, 2.58, 47.0], [-10.01, 4.12, 46.87], [-12.43, 0.69, 44.81], [-13.17, 4.48, 44.81], [-12.5, 7.39, 44.81], [-10.64, 6.1, 44.81], [-10.01, 4.12, 42.76], [-1.51, 4.49, 42.63], [-12.51, 2.58, 42.62], [-1.65, 1.46, 42.49], [-13.04, 4.68, 40.57], [-12.9, 7.71, 40.43], [-10.23, 5.81, 40.43], [-12.29, 0.9, 40.29], [-10.15, 3.91, 38.24], [-1.78, 1.26, 38.24], [-1.11, 4.17, 38.24], [-12.91, 2.88, 38.24], [-12.29, 0.9, 36.19], [-3.79, 1.27, 36.05], [-1.12, 9.03, 36.05], [-13.03, 4.68, 35.91], [-1.63, 1.46, 34.01], [-1.53, 4.5, 33.88], [-12.48, 2.58, 33.87], [-10.01, 4.1, 33.7], [-12.51, 0.6, 31.78], [-13.19, 4.56, 31.69], [-3.29, 0.95, 31.7], [-1.5, 9.31, 31.67], [-10.0, 4.16, 29.6], [-1.6, 4.43, 29.62], [-12.36, 2.61, 29.77], [-1.51, 1.47, 29.27]], "largest_force_eV_per_A": 0.042}, "notes_on_the_results": {"warnings": ["The slab of K₂PtCl₆ carries a field, by which its levels are put 0.17 eV lower at the interface than in its middle. The values are less sure for that.", "K₂PtCl₆'s bare levels, and so the dipole, are those of its partly filled plane, and may be far from a real surface's. So may the line-up, where the crystals hardly bond.", "The slab of CaP carries a field, by which its levels are put 0.50 eV higher at the interface than in its middle. The values are less sure for that.", "Alone, the slab of CaP has states deep in its gap, as a face that isn't fully reconstructed does. Its bare levels, the dipole and the work may therefore be far from a real surface's, and so may the line-up where the crystals hardly bond.", "In r²SCAN's narrower gaps the two crystals' bands overlap, so charge that passes between them may make the offsets too small.", "The joined cell has rearranged, moving an atom of Cl in K₂PtCl₆ by 5.7 Å and an atom of Ca in CaP by 2.4 Å, and another search could end elsewhere.", "The crystals have begun to react or mix, and the values include that. These atoms have lost at least half of their shortest bonds to their own crystal, and are bonded to the other: 3 Cl of K₂PtCl₆ (from Pt to Ca) and 1 Ca of CaP (from P to Cl)."]}, "run_times": ["structure search with the learned potential PET-MAD and D3 (252 atoms): 990 s on 16 vCPUs (AMD EPYC).", "r²SCAN+rVV10 potentials and edges of a bulk crystal in our DFT code, 2 runs (9 to 12 atoms): 6 to 11 s each on 16 vCPUs (AMD EPYC).", "HSE06 band edges of a bulk crystal in our DFT code, 2 runs (9 to 12 atoms): 13 to 14 s each on 16 vCPUs (AMD EPYC).", "r²SCAN+rVV10 relaxation of a slab in our DFT code, 3 runs (108 to 252 atoms): 143 to 1,834 s each on 16 vCPUs (Intel Xeon).", "r²SCAN+rVV10 single point of a slab in our DFT code, 3 runs (108 to 252 atoms): 51 to 494 s each on 16 vCPUs (AMD EPYC, Intel Xeon)."]}